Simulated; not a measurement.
{"property": "cleavage", "host": "SrO", "host_structure": "rock-salt", "plane": "(2 1 0)", "series": ["The cleavage of rock-salt SrO", "The cleavage of rock-salt crystals on (2 1 0)"], "definition": "The work of separation is the energy to part the crystal at a cut, per unit area, and so is the sum of the two new faces' energies. The rigid one moves the two sides apart with no atom relaxed, and the traction is its slope with the opening. The cut is the one with the lowest relaxed work that was found in the plane's own cell, and the lowest work also counts any wider cell that was searched. Griffith's toughness is the stress intensity at which a sharp mode-I crack on this plane releases the lowest work, by anisotropic elasticity in plane strain. It is given as a range over the directions of the crack's front. It leaves out lattice trapping and plastic flow, so a ductile metal's real toughness is far higher. The z axis is the plane's normal, so a slab's upper face is (2 1 0).", "method": "r²SCAN in VASP 6.6.1 (a patched build), on 28 atoms that are 16.2 Å thick, in a cell of 5.16 × 6.32 Å at 66°, with about 12.5 Å of vacuum once they're apart. The learned potential PET-MAD ranked 2 cuts of the plane's own cell, and searched the lowest for other forms, in 34 relaxations from shakes and bursts of heat. It searched 2 doubled cells likewise, for reconstructions and stepped cuts, in 1584 more. r²SCAN then relaxed the starts that are listed, and every value and structure here is DFT's. No atom was added or removed, and a reconstruction of a longer period would be missed. Forms in which N or O pairs as in a molecule were left out, where there was any other. Proposed forms in which a layer peels off were left out, since in a metastable crystal they begin another phase. So were clean faces on which the search's heat or hard shakes had put an atom on another element's site, or sunk one metal below another, which takes diffusion. The slab's middle, with 8 of its atoms, was held as in the crystal. The rest was relaxed on 8 k-points, and the energy is on 16 k-points, with Gaussian smearing of 0.07 eV and, where its faces differ, a dipole correction. A relaxation had that only if the slab has a gap and its two vacuum levels differ by over 1 eV. The closed cell has the same points in the plane, and its cut was opened by lengthening its third vector. All values are from plane waves to 600 eV and the PAW datasets Sr_sv_GW and O_GW_new. Stresses were corrected for the basis's Pulay stress. Moments, parallel on each face, were tried on the atoms that lose bonds, in the rigid cut and in any low slab with a gap under 0.6 eV. A magnetic state is given if it's over 4 meV lower, so where moments are just setting in, a traction can be too high by a few per cent of the peak. PBEsol and r²SCAN+rVV10 repeated the key energies, and the traction at r²SCAN's peak, as single points on its structures, strained to their own lattices, but for r²SCAN+rVV10, which is on r²SCAN's. HSE06 repeated the relaxed work on the unstrained structures and 8 k-points, with r²SCAN's change to the finer mesh added. The other functionals had the starting moments of r²SCAN's magnetic states, and tried no others. Bader's charges are from critic2. Neighbours are listed out to 3.15 Å, or to 1.22 times the nearest one's distance if that is more, and gaps are those on the k-mesh. There is no spin–orbit coupling, zero-point motion or temperature.", "known_errors": "On the cases calculated so far, the main method missed its check against published measurements, most of them taken from abstracts or at second hand: Griffith's toughness was off by 31% (0.18 MPa√m) at the median of 37 measured planes of brittle crystals, and too low in 25, and the order was right in 92% of the pairs whose measurements differ by over 30%. The plane of lowest toughness was one that is seen to cleave most readily in 36 of 47 crystals. In a sample of planes, a finer k-mesh or a thicker slab moved the work by under 1%, but by 3% where a face reconstructs deeply. Single points in a second code, our DFT code, on the same structures gave most works within 2%, and all within about 4%. With dispersion a slab still attracts its images: twice the vacuum raised such functionals' works by up to 0.013 J/m², which is 3% of a layered crystal's. A harder search of the wider cells was then added wherever a wider form competes, except in metallic elements, but such a plane may have a still lower one. The traction is that of the cut of the lowest rigid work, and on the learned potential another cut's peak is over 10% lower in 4% of planes.", "doubts": ["Some of these results are doubtful; see the notes after them."], "rigid_work_of_separation_J_per_m2": {"r2SCAN": 2.39, "PBEsol": 2.26, "r2SCAN+rVV10": 2.68}, "relaxed_work_of_separation_J_per_m2": {"r2SCAN": 1.964, "PBEsol": 1.829, "r2SCAN+rVV10": 2.26, "HSE06": 1.797}, "relaxed_work_of_separation_in_a_wider_cell_J_per_m2": {"r2SCAN": 1.767, "PBEsol": 1.637, "r2SCAN+rVV10": 2.08, "HSE06": 1.59}, "agreement_on_the_lowest_work": "The methods span 0.49 J/m², or 28% of their mean size.", "peak_traction_GPa": {"r2SCAN": 13.6, "PBEsol": 13.2, "r2SCAN+rVV10": 14.5}, "agreement_on_the_traction": "The methods span 1.3 GPa, or 9% of their mean size.", "opening_at_the_peak_r2SCAN_ang": 0.6, "Griffith_toughness_r2SCAN_MPa_sqrt_m": [0.52, 0.53], "stiffness_along_the_normal_r2SCAN_GPa": 176, "cut": {"bonds_broken_in_the_cell": "6 Sr–O of 2.58 Å", "outermost_atoms": "1 Sr + 1 O on both faces", "gap_between_its_atomic_planes_ang": 1.15, "bonds_broken_per_nm2": 20.2, "rigid_work_per_broken_bond_r2SCAN_eV": 0.74}, "perfect_crystal_r2SCAN": {"space_group": "Fm-3m (225)", "conventional_cell_to_which_the_indices_refer": {"a_ang": 5.159}, "gap_eV": 3.8, "atoms": [{"element": "Sr", "neighbours_ang": "6 O at 2.580", "bader_charge_e": 1.52}, {"element": "O", "neighbours_ang": "6 Sr at 2.580", "bader_charge_e": -1.52}]}, "rigid_opening_r2SCAN": {"columns": ["opening_ang", "energy_J_per_m2", "traction_GPa", "gap_eV"], "rows": ["0 | 0.0 | 0.0 | 3.8", "0.15 | 0.057 | 7.0 | 3.76", "0.3 | 0.194 | 11.0 | 3.71", "0.45 | 0.376 | 13.0 | 3.66", "0.6 | 0.576 | 13.6 | 3.62", "0.8 | 0.846 | 13.2 | 3.55", "1.05 | 1.159 | 11.8 | 3.47", "1.4 | 1.524 | 9.1 | 3.11", "1.9 | 1.888 | 5.69 | 2.72", "2.6 | 2.169 | 2.66 | 2.38", "3.6 | 2.325 | 0.78 | 2.2", "apart | 2.386 | – | 2.61"]}, "starts_on_the_coarser_mesh_r2SCAN": [{"start": "the rigid cut", "work_J_per_m2": 1.96, "ended": "as the one given"}, {"start": "a shake of the best", "work_J_per_m2": 1.96}, {"start": "the potential's lowest", "cells": 2, "cut": "another, which is stepped", "work_J_per_m2": 1.77, "ended": "as the one given"}, {"start": "a shake of the best", "cells": 2, "cut": "another, which is stepped", "work_J_per_m2": 1.77}], "relaxed_slab_r2SCAN": {"slab_gap_eV": 2.78, "ionisation_energy_of_the_highest_filled_level_which_may_be_a_surface_state_eV": 3.68, "outermost_atoms_of_either_face": [{"element": "Sr", "depth_ang": 0.0, "moved_outwards_ang": -0.07, "moved_sideways_ang": 0.2, "neighbours_ang": "1 O at 2.351, 1 O at 2.479, 2 O at 2.581", "bader_charge_e": 1.53}, {"element": "O", "depth_ang": 0.09, "moved_outwards_ang": -0.16, "moved_sideways_ang": 0.18, "neighbours_ang": "1 Sr at 2.360, 1 Sr at 2.435, 2 Sr at 2.581", "bader_charge_e": -1.54}, {"element": "Sr", "depth_ang": 1.18, "moved_outwards_ang": -0.1, "moved_sideways_ang": 0.03, "neighbours_ang": "1 O at 2.360, 1 O at 2.478, 1 O at 2.554, 2 O at 2.580", "bader_charge_e": 1.51}, {"element": "O", "depth_ang": 1.21, "moved_outwards_ang": -0.12, "moved_sideways_ang": 0.09, "neighbours_ang": "1 Sr at 2.351, 1 Sr at 2.470, 1 Sr at 2.536, 2 Sr at 2.580", "bader_charge_e": -1.51}, {"element": "Sr", "depth_ang": 2.11, "moved_outwards_ang": 0.13, "moved_sideways_ang": 0.03, "neighbours_ang": "1 O at 2.435, 1 O at 2.536, 2 O at 2.581, 1 O at 2.683, 1 O at 2.704", "bader_charge_e": 1.53}], "structure": {"cell_ang": [[5.159, 0.0, 0.0], [2.58, 5.768, 0.0], [0.0, 0.0, 27.5]], "atoms_ang": ["Sr 0.000 -3.259 6.322", "O -2.580 8.260 6.414", "Sr 0.000 -6.951 7.504", "O -2.580 4.527 7.528", "Sr 0.000 -10.408 8.431", "O -2.580 1.199 8.427", "Sr 0.000 -13.846 9.754", "O -2.580 -2.269 9.731", "Sr 0.000 -17.287 10.863", "O -2.580 -5.753 10.873", "Sr 0.000 -20.766 12.018", "O -2.580 -9.229 12.018", "Sr 0.000 -24.227 13.172", "O -2.580 -12.690 13.172", "Sr 0.000 -27.688 14.326", "O -2.580 -16.151 14.326", "Sr 0.000 -31.149 15.479", "O -2.580 -19.612 15.479", "Sr 0.000 -34.628 16.634", "O -2.580 -23.088 16.625", "Sr 0.000 -38.068 17.743", "O -2.580 -26.573 17.766", "Sr 0.000 -41.506 19.066", "O -2.580 -30.041 19.070", "Sr 0.000 -44.964 19.994", "O -2.580 -33.368 19.970", "Sr 0.000 -48.655 21.175", "O -2.580 -37.102 21.083"]}}, "slab_in_the_wider_cell_r2SCAN": {"cell": "5.16 × 11.54 Å", "sort": "a stepped cut, which shares the atoms otherwise between the sides", "slab_gap_eV": 2.78, "ionisation_energy_of_the_highest_filled_level_which_may_be_a_surface_state_eV": 3.7, "outermost_atoms_of_either_face": [{"element": "Sr", "depth_ang": 0.0, "neighbours_ang": "2 O at 2.418, 2 O at 2.581", "bader_charge_e": 1.54}, {"element": "O", "depth_ang": 0.07, "neighbours_ang": "1 Sr at 2.389, 1 Sr at 2.409, 2 Sr at 2.581", "bader_charge_e": -1.55}, {"element": "Sr", "depth_ang": 1.05, "neighbours_ang": "1 O at 2.409, 1 O at 2.516, 3 O at 2.580", "bader_charge_e": 1.53}, {"element": "O", "depth_ang": 1.11, "neighbours_ang": "1 Sr at 2.420, 2 Sr at 2.537, 2 Sr at 2.581", "bader_charge_e": -1.53}, {"element": "Sr", "depth_ang": 2.13, "neighbours_ang": "1 O at 2.389, 1 O at 2.484, 2 O at 2.580, 1 O at 2.600", "bader_charge_e": 1.52}], "structure": {"cell_ang": [[5.159, 0.0, 0.0], [0.0, 11.537, 0.0], [0.0, 0.0, 29.8]], "atoms_ang": ["Sr 0.001 -6.810 7.455", "Sr 5.160 -44.035 23.403", "O -2.579 4.654 7.509", "O 0.001 14.064 6.471", "Sr -2.579 -9.034 6.402", "Sr 2.580 -46.259 22.349", "O -2.579 -44.060 23.333", "O 0.001 -34.650 22.296", "O -2.579 1.368 8.535", "O 0.001 6.921 8.685", "Sr 0.001 -10.222 8.530", "Sr 2.580 -4.597 8.619", "O -2.579 -2.401 9.810", "O 0.001 3.495 9.721", "Sr 0.001 -13.933 9.771", "Sr 2.580 -8.024 9.771", "O -2.579 -5.728 10.873", "O 0.001 -0.025 10.759", "Sr 0.001 -17.305 10.903", "Sr 2.580 -11.573 10.700", "O -2.579 -9.234 12.029", "O 0.001 -3.439 12.020", "Sr 0.001 -20.798 12.016", "Sr 2.580 -14.983 12.050", "O -2.579 -12.691 13.172", "O 0.001 -6.922 13.172", "Sr 0.001 -24.227 13.172", "Sr 2.580 -18.459 13.172", "O -2.579 -16.152 14.326", "O 0.001 -10.383 14.326", "Sr 0.001 -27.688 14.326", "Sr 2.580 -21.920 14.326", "O -2.579 -19.613 15.479", "O 0.001 -13.844 15.479", "Sr 0.001 -31.149 15.479", "Sr 2.580 -25.381 15.479", "O -2.579 -23.074 16.633", "O 0.001 -17.305 16.633", "Sr 0.001 -34.610 16.633", "Sr 2.580 -28.842 16.633", "O -2.579 -26.557 17.785", "O 0.001 -20.762 17.776", "Sr 0.001 -38.087 17.755", "Sr 2.580 -32.271 17.788", "O -2.579 -29.971 19.046", "O 0.001 -24.268 18.932", "Sr 0.001 -41.496 19.105", "Sr 2.580 -35.764 18.902", "O -2.579 -33.491 20.084", "O 0.001 -27.595 19.995", "Sr 0.001 -45.045 20.034", "Sr 2.580 -39.136 20.034", "Sr 0.001 -48.472 21.186", "Sr 2.580 -42.848 21.275", "O -2.579 -36.917 21.120", "O 0.001 -31.364 21.270"]}}, "notes_on_the_results": {"doubts": ["The wider slab's relaxation reaches its held middle, whose bonds changed by up to 5.2% and whose forces reach 0.2 eV/Å. So a thicker slab may give a lower work."]}, "run_times": ["r²SCAN relaxation of the crystal, in VASP (2 atoms): 102 s on 16 vCPUs (Intel Xeon).", "a search of cuts and their faces on the learned potential PET-MAD (28 atoms): 99 s on 16 vCPUs (Intel Xeon).", "r²SCAN relaxation of a slab, in VASP (28 atoms): 1,289 s on 16 vCPUs (AMD EPYC).", "r²SCAN relaxation of a slab, from a shake, in VASP (28 atoms): 1,636 s on 16 vCPUs (AMD EPYC).", "r²SCAN single point of the closed cell, in VASP, 2 runs (28 atoms): 132 to 402 s each on 16 vCPUs (AMD EPYC, Intel Xeon).", "r²SCAN single point of a slab, in VASP, 3 runs (28 atoms): 340 to 1,246 s each on 16 vCPUs (AMD EPYC, Intel Xeon).", "r²SCAN single point of a partly opened cut, in VASP, 10 runs (28 atoms): 278 to 490 s each on 16 vCPUs (AMD EPYC).", "PBEsol relaxation of the crystal, in VASP (2 atoms): 21 s on 16 vCPUs (AMD EPYC).", "PBEsol single point of the closed cell, in VASP (28 atoms): 200 s on 16 vCPUs (AMD EPYC).", "PBEsol single point of a slab, in VASP, 2 runs (28 atoms): 345 to 408 s each on 16 vCPUs (Intel Xeon).", "PBEsol single point of a partly opened cut, in VASP (28 atoms): 243 s on 16 vCPUs (AMD EPYC).", "r²SCAN+rVV10 single point of the closed cell, in VASP (28 atoms): 234 s on 16 vCPUs (Intel Xeon).", "r²SCAN+rVV10 single point of a slab, in VASP, 2 runs (28 atoms): 594 to 704 s each on 16 vCPUs (AMD EPYC, Intel Xeon).", "r²SCAN+rVV10 single point of a partly opened cut, in VASP (28 atoms): 393 s on 16 vCPUs (AMD EPYC).", "HSE06 single point of the closed cell, in VASP (28 atoms): 844 s on 32 vCPUs (AMD EPYC).", "HSE06 single point of a slab, in VASP, 3 runs (28 to 56 atoms): 1,879 to 5,838 s each on 32 vCPUs (AMD EPYC, Intel Xeon).", "a search of faces in a wider cell on the learned potential PET-MAD, 4 runs (56 atoms): 733 to 2,722 s each on 16 vCPUs (AMD EPYC, Intel Xeon).", "r²SCAN relaxation of a slab, in VASP, 2 runs (56 atoms): 1,786 to 1,797 s each on 32 vCPUs (AMD EPYC, Intel Xeon).", "r²SCAN relaxation of a slab, from a shake, in VASP (56 atoms): 5,711 s on 32 vCPUs (AMD EPYC).", "r²SCAN single point of a slab, in VASP, 4 runs (56 atoms): 499 to 5,877 s each on 32 vCPUs (AMD EPYC, Intel Xeon).", "PBEsol single point of a slab, in VASP, 2 runs (56 atoms): 1,103 to 1,253 s each on 32 vCPUs (AMD EPYC).", "r²SCAN+rVV10 single point of a slab, in VASP, 2 runs (56 atoms): 1,023 to 1,172 s each on 32 vCPUs (AMD EPYC).", "r²SCAN phonons and stiffness of the unstrained crystal, in VASP (32 atoms): 360 s on 32 vCPUs (AMD EPYC)."]}